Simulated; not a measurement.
{"series": "A film of HfO₂, 8 cation planes thick, at the polar bulk's lattice, between Pt(110) electrodes", "what_changes": "the film's phase, on a face of the fluorite's cube", "about": "These values are gathered from the members' own records, and the series may have further members that aren't given here. A pair of members is compared in the methods that have both. The methods disagree on it if two put it in opposite orders, each by more than any stated margin, and it's otherwise too close to tell if one is within that margin. Signs are counted likewise. A percentage is null where the mean size is within the margin. Agreement between methods doesn't show that they're right.", "quantities": [{"quantity": "the mean of the two faces' electron barriers, with HSE06's band edges, in eV", "methods_and_checks": ["Each is a shorted, periodic stack at 0 K, relaxed in r²SCAN+rVV10 in VASP from one domain, with interfaces that the learned potential PET-MAD proposed. The other methods are single points on that structure. The electrodes are strained onto the film, by amounts and in cells that can differ between members. An alloy is one ordered arrangement. A stack with an electrode of pure Fe, Co or Ni has collinear spin, and any other has no spin, even if it's magnetic. A barrier is the distance from the Fermi level to the film's band edge, extrapolated to its outermost cations along the straight line of the electrostatic potential at its middle's atoms, whose slope is the field. In a polar (001) fluorite that line is fitted with a tail from each face, which falls to 31% a plane, so its field is the one that the middle would have without the faces' distortions. The values with HSE06's edges are r²SCAN+rVV10's, moved by HSE06's shift of the edge in the film's bulk, so for one bulk their changes are r²SCAN+rVV10's own. These ideal interfaces miss our marks against measured ones, which are rough, oxidised and full of defects. Our 52 barriers with HSE06's edges are a mean of 0.6 eV (28%) off, counting three that we couldn't calculate as wholly wrong, and their changes between electrodes 0.47 eV (94%), with 71% of signs right. In GaN the Fermi level always came out too near the valence band, by up to 1.2 eV. In our own tests, HSE06 in the whole stack differed from its edges alone by a mean of 0.15 eV, and by up to 0.7 (25%). An electrode twice as thick moved two stacks' barriers by up to 0.07 eV (3%), and Quantum ESPRESSO matched VASP's PBEsol barriers to a mean of 0.01 eV (under 1%). Faces of nearly the same energy can have very different barriers, and the search can miss a lower one. Between HfO₂, Hf₀.₅Zr₀.₅O₂ and ZrO₂ on one electrode, beyond the usual shift between those films, 30% of the barriers differed by over 0.25 eV (14% of their mean), and the worst by 2.5 eV, which can reverse the change on switching. So such a difference may come from the face that was found, and not from the film or electrode."], "members": [{"member": "monoclinic (P2₁/c)", "note": "It has doubts on a distorted electrode.", "HSE06's edges on r²SCAN+rVV10's line-up": 2.64}, {"member": "polar (Pca2₁)", "note": "It has doubts on a distorted electrode.", "HSE06's edges on r²SCAN+rVV10's line-up": 3.67}]}, {"quantity": "the mean of the two faces' electron barriers, in eV", "methods_and_checks": ["Each is a shorted, periodic stack at 0 K, relaxed in r²SCAN+rVV10 in VASP from one domain, with interfaces that the learned potential PET-MAD proposed. The other methods are single points on that structure. The electrodes are strained onto the film, by amounts and in cells that can differ between members. An alloy is one ordered arrangement. A stack with an electrode of pure Fe, Co or Ni has collinear spin, and any other has no spin, even if it's magnetic. A barrier is the distance from the Fermi level to the film's band edge, extrapolated to its outermost cations along the straight line of the electrostatic potential at its middle's atoms, whose slope is the field. In a polar (001) fluorite that line is fitted with a tail from each face, which falls to 31% a plane, so its field is the one that the middle would have without the faces' distortions. These ideal interfaces miss our marks against measured ones, which are rough, oxidised and full of defects. Our 52 barriers with HSE06's edges are a mean of 0.6 eV (28%) off, counting three that we couldn't calculate as wholly wrong, and their changes between electrodes 0.47 eV (94%), with 71% of signs right. In GaN the Fermi level always came out too near the valence band, by up to 1.2 eV. In our own tests, HSE06 in the whole stack differed from its edges alone by a mean of 0.15 eV, and by up to 0.7 (25%). An electrode twice as thick moved two stacks' barriers by up to 0.07 eV (3%), and Quantum ESPRESSO matched VASP's PBEsol barriers to a mean of 0.01 eV (under 1%). Faces of nearly the same energy can have very different barriers, and the search can miss a lower one. Between HfO₂, Hf₀.₅Zr₀.₅O₂ and ZrO₂ on one electrode, beyond the usual shift between those films, 30% of the barriers differed by over 0.25 eV (14% of their mean), and the worst by 2.5 eV, which can reverse the change on switching. So such a difference may come from the face that was found, and not from the film or electrode."], "members": [{"member": "monoclinic (P2₁/c)", "note": "It has doubts on a distorted electrode.", "r²SCAN+rVV10": 2.24, "PBEsol": 1.93, "LDA": 1.85, "RPBE": 2.06, "TASK": 2.8}, {"member": "polar (Pca2₁)", "note": "It has doubts on a distorted electrode.", "r²SCAN+rVV10": 3.25, "PBEsol": 2.89, "LDA": 2.8, "RPBE": 3.02, "TASK": 3.87}], "agreement": {"margin": 0.05, "all methods": {"on_each_member's_sign": {"agree": 2, "disagree": 0}, "on_each_pair's_order": {"agree": 1, "disagree": 0}}, "PBEsol against r²SCAN+rVV10": {"on_each_member's_sign": {"agree": 2, "disagree": 0}, "on_each_pair's_order": {"agree": 1, "disagree": 0}, "mean_difference": -0.335, "mean_absolute_difference_as_percent_of_the_mean_size": 12.2, "mean_absolute_difference_in_changes_between_members_as_percent_of_their_mean_size": 5.0}, "LDA against r²SCAN+rVV10": {"on_each_member's_sign": {"agree": 2, "disagree": 0}, "on_each_pair's_order": {"agree": 1, "disagree": 0}, "mean_difference": -0.42, "mean_absolute_difference_as_percent_of_the_mean_size": 15.3, "mean_absolute_difference_in_changes_between_members_as_percent_of_their_mean_size": 5.9}, "RPBE against r²SCAN+rVV10": {"on_each_member's_sign": {"agree": 2, "disagree": 0}, "on_each_pair's_order": {"agree": 1, "disagree": 0}, "mean_difference": -0.205, "mean_absolute_difference_as_percent_of_the_mean_size": 7.5, "mean_absolute_difference_in_changes_between_members_as_percent_of_their_mean_size": 5.0}, "TASK against r²SCAN+rVV10": {"on_each_member's_sign": {"agree": 2, "disagree": 0}, "on_each_pair's_order": {"agree": 1, "disagree": 0}, "mean_difference": 0.59, "mean_absolute_difference_as_percent_of_the_mean_size": 21.5, "mean_absolute_difference_in_changes_between_members_as_percent_of_their_mean_size": 5.9}}}]}